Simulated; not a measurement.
{"formula": "Pd(SeO3)2", "space_group": "P2_1/c", "property": "lattice thermal conductivity", "of": {"temperature_K": 600}, "method": {"name": "the phonons' Boltzmann equation with three-phonon, four-phonon and isotope scattering, and wave-like tunnelling between branches, on forces from r²SCAN", "program": "The DFT code, phono3py 4.13 and FourPhonon 1.3, with our own scripts for the force constants", "known_error": "In our test of r²SCAN near 300 K on 44 crystals that are bonded in three dimensions, it lay typically 13% above single crystals' measured values and 50% above polycrystals', and one in ten was off by a factor of 2."}, "notes": ["The crystal is taken as perfectly ordered, and any mixing of its elements on one kind of site, as in a solid solution, would usually lower the conductivity, and greatly if their masses differ widely.", "The conductivity is a mean over directions, for the perfect lattice as it is at 0 K, whether or not that survives to this temperature.", "The force constants were fitted to the forces in 78 randomly displaced supercells, with Born charges found by perturbation theory with r²SCAN.", "The strongest bonds set the cubic forces' share, which says little of a loosely held atom.", "The carriers' medians are weighted by the heat that each mode carries, and that of the free path needn't be the product of the other two. These medians follow whichever modes still carry the heat, so more scattering can raise them.", "The carriers' speed along a direction is only its part that way, and the figures that name no direction are of the mean.", "Branches are counted from the lowest at each wavevector.", "The phonons' mesh has 385 wavevectors, and a listed mode's share of the heat is that of all its equivalent wavevectors together. The modes nearest Γ also stand for the longer waves that the mesh misses, so their shares, and those of the lowest frequencies, depend on the mesh.", "Tunnelling between branches is in the conductivity, and is left out of the shares of the heat and of the medians.", "An element's sites are numbered in the order in which the structure lists them.", "Wavevectors q are in the reciprocal axes of the conventional cell.", "The remaining notes are on the crystal's structure and ground state.", "In our tests on compounds of Rh, Ir, Pd, Pt or Au with oxygen or a halogen, the gap in r²SCAN was typically 30 to 50% narrower than HSE06's, which may itself be too wide."], "structure": {"cell": {"a": 5.167, "b": 6.817, "c": 8.926, "beta": 124.27}, "sites": [["Pd", "2a", 0, 0, 0], ["Se", "4e", 0.3226, 0.1797, 0.8078], ["O", "4e", 0.1991, 0.0801, 0.2573], ["O", "4e", 0.2847, 0.7319, 0.5816], ["O", "4e", 0.3181, 0.166, 1.0007]], "relaxed_in": "r²SCAN", "starting_structure": "a guess, made by putting other elements into another crystal's structure, and relaxing or resizing it with learned potentials"}, "values": {"conductivity_W_per_m_K": 5.7, "conductivity_by_axis_W_per_m_K": {"a": 8.2, "b": 3.8, "c": 5.8}, "principal_conductivities_W_per_m_K": [3.8, 5.0, 8.2], "isotopically_pure_conductivity_W_per_m_K": 5.7, "conductivity_in_100_nm_grains_W_per_m_K": 4.0, "conductivity_by_axis_within_one_100_nm_grain_W_per_m_K": {"a": 5.9, "b": 2.7, "c": 4.1}, "frequency_below_which_heat_is_carried_in_100_nm_grains_cm-1": {"50%": 65, "90%": 184}, "percent_of_heat_by_the_lowest_three_branches_in_100_nm_grains": 62, "lattice_thermal_diffusivity_mm2_per_s": 2.2, "isochoric_heat_capacity_MJ_per_m3_K": 2.62, "heat_carriers": {"median_free_path_nm": 36, "median_speed_km_per_s": 2.7, "median_lifetime_ps": 12, "percent_of_heat_capacity_that_carries_half_the_heat": 1.1}, "heat_carriers_along_the_best_direction": {"median_speed_km_per_s": 2.2, "median_lifetime_ps": 9.9, "percent_of_heat_capacity_that_carries_half_the_heat": 0.89}, "heat_carriers_along_the_worst_direction": {"median_speed_km_per_s": 1.8, "median_lifetime_ps": 13, "percent_of_heat_capacity_that_carries_half_the_heat": 0.4}, "frequency_below_which_heat_is_carried_cm-1": {"50%": 50, "90%": 138}, "percent_of_heat_by_frequency_cm-1": {"0 to 25": 15, "25 to 50": 35, "50 to 75": 21, "75 to 100": 10, "100 to 125": 7, "125 to 150": 4, "150 to 175": 1, "175 to 200": 1, "200 to 225": 1, "over 225": 5}, "percent_of_heat_by_branch": {"1": 26, "2": 24, "3": 23, "4": 5, "5": 3, "6": 3, "7 to 54": 16}, "modes_that_carry_the_most_heat": [{"branch": 3, "at": "q = (1/11, 0, 0)", "equivalent_wavevectors": 2, "frequency_cm-1": 35, "speed_km_per_s": 5.0, "lifetime_ps": 40, "percent_of_heat": 2.8}, {"branch": 3, "at": "q = (1/11, 0, −1/5)", "equivalent_wavevectors": 2, "frequency_cm-1": 33, "speed_km_per_s": 4.6, "lifetime_ps": 36, "percent_of_heat": 2.3}, {"branch": 1, "at": "q = (0, 1/7, 1/5)", "equivalent_wavevectors": 4, "frequency_cm-1": 19, "speed_km_per_s": 2.7, "lifetime_ps": 59, "percent_of_heat": 2.1}, {"branch": 3, "at": "q = (1/11, 1/7, 0)", "equivalent_wavevectors": 4, "frequency_cm-1": 45, "speed_km_per_s": 4.4, "lifetime_ps": 20, "percent_of_heat": 1.9}, {"branch": 2, "at": "q = (0, 1/7, 0)", "equivalent_wavevectors": 2, "frequency_cm-1": 21, "speed_km_per_s": 2.9, "lifetime_ps": 77, "percent_of_heat": 1.8}, {"branch": 2, "at": "q = (1/11, 0, 0)", "equivalent_wavevectors": 2, "frequency_cm-1": 21, "speed_km_per_s": 3.4, "lifetime_ps": 47, "percent_of_heat": 1.5}, {"branch": 2, "at": "q = (1/11, 0, −1/5)", "equivalent_wavevectors": 2, "frequency_cm-1": 20, "speed_km_per_s": 2.8, "lifetime_ps": 65, "percent_of_heat": 1.5}, {"branch": 2, "at": "q = (1/11, 1/7, −1/5)", "equivalent_wavevectors": 4, "frequency_cm-1": 31, "speed_km_per_s": 3.1, "lifetime_ps": 30, "percent_of_heat": 1.5}], "heat_capacity_weighted_anharmonic_linewidth_percent_of_frequency": 2.6, "cubic_forces_at_classical_thermal_displacements_percent_of_harmonic": 20, "four_phonon_percent_of_heat_carrying_phonons_scattering": 14, "tunnelling_percent_of_conductivity": 7}, "ground_state": {"method": "r²SCAN", "program": "dft", "energy_above_hull_meV_per_atom": 0, "magnetic_order": "none"}, "notes_on_the_results": {"notes": ["The direction of the lowest principal value lies along b.", "The conductivity would be 15% higher without four-phonon scattering, and unchanged in the relaxation-time approximation.", "Our own correction for the longest sound waves, which phono3py's mesh samples poorly, gives 12% of the conductivity.", "The grains' walls are taken to scatter every phonon. The conductivity in grains includes 0.42 W/(m K) of tunnelling, which was calculated again with the walls' scattering added to the modes' widths. The values by axis within one grain include tunnelling.", "Tunnelling isn't calculated again for the mean values without four-phonon scattering and with one isotope of each element, but is held at 0.41 W/(m K).", "By the fitted force constants, the lowest optical mode at Γ is 77 cm⁻¹, with 62% of its kinetic energy on Se and 38% on O (18% on O2 and 16% on O1); and the lowest mode of the waves that double the cell, at q = (0, 1/2, 1/2), is 43 cm⁻¹, with 37% of its kinetic energy on Pd, 36% on Se and 27% on O. A mode can be low because its atoms are heavy, so these shares needn't show which atom is held most loosely.", "A separate calculation of its harmonic spectrum, by frozen waves, found no imaginary mode at its own wavevectors."]}, "run_times": {"this_property": ["Drawing of randomly displaced supercells: 2 s on 4 vCPUs (AMD EPYC).", "r²SCAN single point, 82 runs: from 8 s (54 atoms, 2×2×2 k-mesh) to 33 s (90 atoms, 12 k-points) on 16 vCPUs (AMD EPYC), summing to 25 min.", "r²SCAN DFPT permittivity and Born charges with their ground state (18 atoms, 60 k-points, further k-points of its own for the field's response): 35 s on 16 vCPUs (AMD EPYC).", "phono3py and FourPhonon, phonon Boltzmann transport with three-phonon scattering and randomly sampled four-phonon processes, after a fit of force constants to given forces (18 atoms, 385 three-phonon q-points): 5.4 min on 16 vCPUs (AMD EPYC).", "Together these used 8.2 vCPU-hours."]}}